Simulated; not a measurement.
{"material": "Pnma NdScO₃(001) on F-43m BAs(110)", "family": "junctions of semiconductors and insulators", "design": {"substrate": "BAs", "film": "NdScO3", "fit": 1}, "method": "One abrupt interface between two stoichiometric slabs in vacuum, at 0 K, with the film strained to the substrate. Indices are on the axes of each space group's standard setting. Each crystal was relaxed beforehand in r²SCAN+rVV10 in VASP. The learned potential PET-MAD ranked its faces and endings, and with D3 chose the arrangement, and but for magnetic metals and some other magnets set the film's thinning and inner displacements and each slab's far face, which DFT holds as they are. r²SCAN+rVV10 in our DFT code (PAW, 480 eV, dipole correction) relaxed up to 6 Å on each side of the interface, and the same atoms of each slab alone, for up to three pairs of endings. The values are those of the pair with the highest work of separation less the cost of its two cuts, which is the potential's less what the bare slabs gain in DFT. Band edges are those of the unstrained bulk crystals in HSE06, plus any spin–orbit shift from r²SCAN in VASP, lined up by the atoms' potentials in each slab's middle, and followed to the interface along any field there.", "check_against_measurements": {"summary": "The valence offsets were compared with published measurements on 103 pairs, whatever face was measured, and the conduction offsets on 40, many of them derived from measured gaps. They were 0.91 and 0.93 eV off (root mean square). Half of the valence offsets were within 0.38 eV, but 19 missed by over 1 eV, and the worst by 3.9 eV. Sorted afterwards, those with a face that is said to be made neutral by a partly filled plane, or with a warning of a field, did no better than predicting no change, and those with a gap of over 6 eV were about 1.2 eV off. The work and the dipole are unchecked. About a fifth of the library was added after this comparison: most of its magnets, ordered alloys and semimetals, every crystal of over 24 atoms, and those with Pr, Nd or a noble gas.", "properties": {"valence offset": {"bar": "missed, with a mean error in a change of 0.92 eV, against a bar of 0.35 and 1.76 for predicting no change", "least_change_taken_as_resolved": "0.95 eV"}, "conduction offset": {"bar": "missed, with a mean error in a change of 0.70 eV, against a bar of 0.35 and 1.42 for predicting no change", "least_change_taken_as_resolved": "0.95 eV"}}}, "known_limit": "Our DFT code often warns that a k-mesh, which is shifted off Γ, lacks the crystal's symmetry. For 107 bulk crystals with that warning, the HSE06 gaps were within 0.1 eV of VASP's. Its effect on the slabs is untested.", "warnings": ["The 4f electrons of Nd are held in the core, as for a trivalent atom, by pslibrary's PAW files with an added f projector that was set by agreement with VASP.", "In real NdScO₃, 4f levels can lie inside this gap, which may then be narrower by half an eV or more, and neither code has them.", "Nothing tests how far the two crystals would react in time, or whether this interface could be grown. Other faces, endings or oxygen contents can give very different values."], "caution": "Some of these results are doubtful; see the notes after them.", "substrate": {"formula": "BAs", "space_group": "F-43m", "lattice_lengths_A": [4.78, 4.78, 4.78], "face": "(110)", "cells_in_the_ending": 1, "outer_planes_before_relaxing": "BAs, BAs at 1.7 Å", "on_the_relaxed_bare_face": "each element's outermost atom lies at a depth of 0.0 Å for As and 0.5 Å for B", "hse06_gap_eV": 1.75, "r2scan_rvv10_gap_without_spin_orbit_coupling_eV": 1.34, "spin_orbit_coupling_included": true, "bare_ionisation_energy_eV": 5.45, "bare_electron_affinity_eV": 3.69}, "film": {"formula": "NdScO3", "space_group": "Pnma", "lattice_lengths_A": [5.796, 8.004, 5.571], "face": "(001)", "cells_in_the_ending": 1, "outer_planes_before_relaxing": "O₂, O at 0.5 Å, Nd₂Sc₂ at 1.1 Å, O at 1.7 Å", "on_the_relaxed_bare_face": "each element's outermost atom lies at a depth of 0.0 Å for O, 0.8 Å for Nd and 0.9 Å for Sc", "note": "The lattice lengths are the unstrained crystal's, and the bare levels the strained film's.", "hse06_gap_eV": 6.12, "r2scan_rvv10_gap_without_spin_orbit_coupling_eV": 4.91, "spin_orbit_coupling_included": true, "bare_ionisation_energy_eV": 6.47, "bare_electron_affinity_eV": 0.35}, "fit": "1 cell of NdScO₃(001) on 3 of BAs(110), with [100] along [1-1-2], in 48.5 Å² and 154 atoms; the film is strained by +3.5% and +1.0% in the plane and −1.9% along its normal", "values": {"valence_offset_eV": -3.85, "conduction_offset_eV": 0.52, "work_of_separation_J_per_m2": 2.07, "shortest_distance_across_A": 1.43, "interface_dipole_eV": -2.83, "alignment": "straddling (type I), with the lower conduction edge in BAs and the higher valence edge in BAs"}, "standard_errors": {}, "definitions": {"valence_offset_eV": "The film's valence edge less the substrate's.", "conduction_offset_eV": "The film's conduction edge less the substrate's.", "work_of_separation_J_per_m2": "The energy to part the interface into two relaxed slabs, with the film still strained.", "shortest_distance_across_A": "The shortest distance between an atom of the substrate and one of the film.", "interface_dipole_eV": "How far joining raises the film's levels against the substrate's, from where a common vacuum level puts them."}, "search": ["the learned potential PET-MAD, with D3's dispersion, relaxed 32 placings, and has a work of separation of 2.10 J/m² for this one", "BAs ends, before relaxing and in one cell of its face, in BAs, BAs at 1.7 Å", "NdScO₃ ends, before relaxing and in one cell of its face, in O₂, O at 0.5 Å, Nd₂Sc₂ at 1.1 Å, O at 1.7 Å", "the potential has no spin, and was given La in place of Nd"], "other_endings": [], "bonding": "shortest distance across 1.43 Å (O–B, the film's atom first); contacts within 1.17 times their covalent radii and 0.7 Å of both atoms' shortest: O–B 4.1 per nm² at 1.43–1.45 Å, Sc–As 4.1 per nm² at 2.70–2.92 Å, Nd–As 6.2 per nm² at 2.91–3.38 Å", "structure": {"cell_A": [[3.38, 4.78, 0.0], [-6.761, 4.78, 0.0], [0.0, 0.0, 56.0]], "symbols": "B As B As B As B As B As B As B As B As B As B As B As B As B As B As B As B As B As B As B As B As B As B As B As B As B As B As B As B As B As B As B As B As B As B As B As B As B As B As B As B As B As B As O O O Nd Sc Sc Nd O O O O O O Nd Sc Sc Nd O O O O O O Nd Sc Sc Nd O O O O O O Nd Sc Sc Nd O O O O O O Nd Sc Sc Nd O O O O O O Nd Sc Sc Nd O O O O O O Nd Sc Sc Nd O O O", "substrate_atoms": 84, "positions_from_the_learned_potential_A": [[-1.69, 6.9, 7.51], [-3.38, 5.9, 6.98], [-3.38, 9.56, 8.81], [-5.07, 3.61, 8.82], [-1.69, 7.16, 10.52], [-3.38, 5.97, 10.51], [-3.38, 4.78, 12.2], [-1.69, 8.37, 12.2], [-1.69, 7.17, 13.89], [-3.38, 5.98, 13.89], [-3.38, 4.78, 15.58], [-5.07, 3.59, 15.58], [-1.69, 7.17, 17.27], [-3.38, 5.98, 17.27], [-3.38, 9.56, 18.96], [-5.07, 3.59, 18.96], [-1.69, 7.17, 20.65], [-3.38, 5.98, 20.65], [-3.38, 4.78, 22.34], [-5.07, 3.59, 22.34], [-1.69, 7.17, 24.03], [-3.38, 5.98, 24.03], [-3.38, 4.76, 25.72], [-1.7, 8.35, 25.71], [-1.71, 7.11, 27.35], [-3.39, 5.93, 27.41], [-3.48, 4.79, 29.2], [-1.71, 8.21, 29.07], [-5.07, 6.9, 7.51], [-0.0, 1.12, 6.98], [-0.0, 4.78, 8.81], [1.69, 3.61, 8.82], [-5.07, 7.16, 10.52], [0.0, 1.19, 10.51], [0.0, 0.0, 12.2], [1.69, 3.59, 12.2], [1.69, 2.39, 13.89], [0.0, 1.2, 13.89], [0.0, 0.0, 15.58], [1.69, 3.59, 15.58], [-5.07, 7.17, 17.27], [0.0, 1.2, 17.27], [-0.0, 4.78, 18.96], [1.69, 3.59, 18.96], [1.69, 2.39, 20.65], [0.0, 1.2, 20.65], [0.0, 0.0, 22.34], [1.69, 3.59, 22.34], [-5.07, 7.17, 24.03], [-0.0, 1.2, 24.03], [3.37, 4.78, 25.71], [1.69, 3.58, 25.68], [-5.04, 7.14, 27.33], [-0.0, 1.25, 27.4], [-3.37, 9.3, 28.71], [1.69, 3.54, 28.96], [-1.69, 2.12, 7.51], [-0.0, 5.9, 6.98], [-3.38, 4.78, 8.81], [-1.69, 3.61, 8.82], [-1.69, 2.38, 10.52], [0.0, 5.97, 10.51], [0.0, 4.78, 12.2], [-1.69, 3.59, 12.2], [-1.69, 2.39, 13.89], [0.0, 5.98, 13.89], [0.0, 4.78, 15.58], [-1.69, 3.59, 15.58], [-1.69, 2.39, 17.27], [0.0, 5.98, 17.27], [-3.38, 4.78, 18.96], [-1.69, 3.59, 18.96], [-1.69, 2.39, 20.65], [0.0, 5.98, 20.65], [0.0, 4.78, 22.34], [-1.69, 3.59, 22.34], [-1.69, 2.39, 24.03], [-0.0, 5.98, 24.03], [0.01, 4.79, 25.72], [-1.68, 3.6, 25.73], [-1.71, 2.45, 27.47], [0.01, 6.0, 27.39], [0.06, 4.84, 29.1], [-1.65, 3.58, 29.25], [-2.97, 7.61, 49.02], [0.68, 5.03, 49.01], [-3.53, 2.95, 48.4], [1.62, 3.07, 48.22], [-1.82, 1.82, 48.09], [-5.16, 4.19, 48.1], [-1.56, 5.74, 48.28], [0.16, 0.99, 47.91], [-3.72, 5.51, 47.1], [-1.05, 3.63, 47.1], [-2.1, 8.07, 46.37], [0.84, 6.0, 46.35], [1.82, 3.34, 45.93], [-3.2, 3.42, 45.54], [-0.02, 4.34, 45.38], [-3.38, 6.73, 45.4], [-0.16, 0.54, 45.32], [-1.81, 5.39, 44.88], [-4.76, 5.6, 44.29], [-0.64, 2.65, 44.31], [-3.02, 7.94, 43.69], [1.0, 5.02, 43.66], [-3.5, 2.98, 43.18], [1.51, 2.89, 42.72], [-1.7, 1.98, 42.62], [-5.08, 4.37, 42.63], [-1.53, 5.84, 42.53], [0.11, 0.98, 42.07], [-3.75, 5.57, 41.56], [-1.02, 3.71, 41.6], [-2.06, 7.96, 40.96], [0.68, 6.1, 40.92], [1.8, 3.37, 40.45], [-3.22, 3.45, 39.98], [-0.01, 4.37, 39.89], [-3.39, 6.76, 39.89], [-0.18, 0.5, 39.8], [-1.81, 5.37, 39.33], [-4.71, 5.55, 38.83], [-0.68, 2.63, 38.86], [-3.02, 7.94, 38.22], [1.0, 5.02, 38.19], [-3.5, 2.98, 37.72], [1.51, 2.89, 37.25], [-1.7, 1.98, 37.16], [-5.08, 4.37, 37.16], [-1.53, 5.84, 37.07], [0.11, 0.98, 36.6], [-3.75, 5.57, 36.09], [-1.02, 3.71, 36.13], [-2.03, 7.96, 35.45], [0.69, 6.08, 35.46], [1.79, 3.3, 34.86], [-3.23, 3.41, 34.42], [-0.03, 4.39, 34.43], [-3.38, 6.76, 34.43], [-0.22, 0.61, 34.28], [-1.82, 5.42, 33.92], [-4.68, 5.54, 33.26], [-0.74, 2.82, 33.18], [-3.02, 7.83, 32.59], [1.13, 5.08, 32.85], [-3.57, 2.94, 32.14], [1.46, 2.91, 31.83], [-1.8, 1.81, 31.54], [-5.13, 4.4, 31.62], [-1.7, 5.82, 31.58], [0.1, 0.98, 31.36], [-3.74, 5.52, 30.44], [0.28, 5.56, 30.31]], "relaxed_positions_A": [[-1.69, 6.9, 7.51], [-3.38, 5.9, 6.98], [-3.38, 9.56, 8.81], [-5.07, 3.61, 8.82], [-1.69, 7.16, 10.52], [-3.38, 5.97, 10.51], [-3.38, 4.78, 12.2], [-1.69, 8.37, 12.2], [-1.69, 7.17, 13.89], [-3.38, 5.98, 13.89], [-3.38, 4.78, 15.58], [-5.07, 3.59, 15.58], [-1.69, 7.17, 17.27], [-3.38, 5.98, 17.27], [-3.38, 9.56, 18.96], [-5.07, 3.59, 18.96], [-1.69, 7.17, 20.65], [-3.38, 5.98, 20.65], [-3.38, 4.78, 22.34], [-5.07, 3.59, 22.34], [-1.69, 7.17, 24.03], [-3.38, 5.98, 24.03], [-3.39, 4.77, 25.73], [-1.7, 8.36, 25.71], [-1.71, 7.11, 27.35], [-3.4, 5.93, 27.43], [-3.49, 4.81, 29.24], [-1.72, 8.22, 29.09], [-5.07, 6.9, 7.51], [-0.0, 1.12, 6.98], [-0.0, 4.78, 8.81], [1.69, 3.61, 8.82], [-5.07, 7.16, 10.52], [0.0, 1.19, 10.51], [0.0, 0.0, 12.2], [1.69, 3.59, 12.2], [1.69, 2.39, 13.89], [0.0, 1.2, 13.89], [0.0, 0.0, 15.58], [1.69, 3.59, 15.58], [-5.07, 7.17, 17.27], [0.0, 1.2, 17.27], [0.0, 4.78, 18.96], [1.69, 3.59, 18.96], [1.69, 2.39, 20.65], [0.0, 1.2, 20.65], [0.0, 0.0, 22.34], [1.69, 3.59, 22.34], [-5.07, 7.17, 24.03], [0.0, 1.2, 24.03], [3.37, 4.78, 25.71], [1.69, 3.59, 25.7], [-5.05, 7.15, 27.35], [-0.0, 1.25, 27.41], [-3.37, 9.33, 28.75], [1.68, 3.56, 29.03], [-1.69, 2.12, 7.51], [-0.0, 5.9, 6.98], [-3.38, 4.78, 8.81], [-1.69, 3.61, 8.82], [-1.69, 2.38, 10.52], [0.0, 5.97, 10.51], [0.0, 4.78, 12.2], [-1.69, 3.59, 12.2], [-1.69, 2.39, 13.89], [0.0, 5.98, 13.89], [0.0, 4.78, 15.58], [-1.69, 3.59, 15.58], [-1.69, 2.39, 17.27], [0.0, 5.98, 17.27], [-3.38, 4.78, 18.96], [-1.69, 3.59, 18.96], [-1.69, 2.39, 20.65], [0.0, 5.98, 20.65], [0.0, 4.78, 22.34], [-1.69, 3.59, 22.34], [-1.69, 2.39, 24.03], [0.0, 5.98, 24.03], [0.01, 4.79, 25.71], [-1.68, 3.6, 25.74], [-1.7, 2.45, 27.46], [0.01, 6.0, 27.39], [0.06, 4.85, 29.09], [-1.66, 3.6, 29.25], [-2.94, 7.54, 48.91], [0.71, 4.96, 48.9], [-3.49, 2.88, 48.29], [1.65, 2.99, 48.11], [-1.78, 1.75, 47.98], [-5.13, 4.12, 47.99], [-1.52, 5.67, 48.18], [0.19, 0.92, 47.8], [-3.68, 5.44, 46.99], [-1.02, 3.56, 46.99], [-2.07, 8.0, 46.27], [0.87, 5.93, 46.25], [1.85, 3.27, 45.82], [-3.16, 3.35, 45.43], [0.01, 4.27, 45.27], [-3.35, 6.66, 45.29], [-0.13, 0.47, 45.22], [-1.77, 5.32, 44.77], [-4.73, 5.53, 44.19], [-0.6, 2.58, 44.2], [-2.99, 7.87, 43.58], [1.03, 4.95, 43.55], [-3.47, 2.91, 43.08], [1.55, 2.82, 42.61], [-1.66, 1.9, 42.52], [-5.04, 4.3, 42.52], [-1.49, 5.77, 42.43], [0.15, 0.91, 41.96], [-3.72, 5.5, 41.45], [-0.99, 3.64, 41.49], [-2.03, 7.89, 40.85], [0.71, 6.03, 40.81], [1.83, 3.3, 40.34], [-3.19, 3.38, 39.88], [0.03, 4.3, 39.79], [-3.36, 6.68, 39.79], [-0.14, 0.43, 39.69], [-1.78, 5.3, 39.23], [-4.68, 5.48, 38.72], [-0.65, 2.56, 38.75], [-2.99, 7.87, 38.12], [1.03, 4.95, 38.08], [-3.47, 2.91, 37.61], [1.55, 2.82, 37.14], [-1.66, 1.9, 37.05], [-5.04, 4.3, 37.05], [-1.49, 5.77, 36.96], [0.15, 0.91, 36.49], [-3.72, 5.5, 35.99], [-0.99, 3.64, 36.02], [-1.94, 7.84, 35.39], [0.67, 6.04, 35.37], [1.86, 3.29, 34.87], [-3.16, 3.38, 34.4], [-0.0, 4.33, 34.34], [-3.34, 6.7, 34.37], [-0.23, 0.49, 34.18], [-1.81, 5.32, 33.8], [-4.73, 5.51, 33.26], [-0.7, 2.68, 33.17], [-3.04, 7.81, 32.58], [1.17, 4.94, 32.76], [-3.56, 2.9, 32.18], [1.49, 2.77, 31.82], [-1.77, 1.75, 31.51], [-5.09, 4.36, 31.62], [-1.67, 5.87, 31.52], [0.11, 0.9, 31.28], [-3.72, 5.54, 30.48], [0.25, 5.63, 30.27]], "largest_force_eV_per_A": 0.06}, "notes_on_the_results": {"warnings": ["The joined cell has rearranged, moving an atom of O in NdScO₃ by 2.4 Å, and another search could end elsewhere."]}, "run_times": ["structure search with the learned potential PET-MAD and D3 (154 atoms): 456 s on 16 vCPUs (AMD EPYC).", "r²SCAN+rVV10 potentials and edges of a bulk crystal in our DFT code, 2 runs (2 to 20 atoms): 4 to 8 s each on 16 vCPUs (AMD EPYC).", "HSE06 band edges of a bulk crystal in our DFT code (2 atoms): 8 s on 16 vCPUs (Intel Xeon).", "HSE06 band edges of a bulk crystal in our DFT code (20 atoms): 75 s on 60 vCPUs (AMD EPYC).", "r²SCAN+rVV10 relaxation of a slab in our DFT code, 3 runs (70 to 154 atoms): 66 to 712 s each on 16 vCPUs (AMD EPYC, Intel Xeon).", "r²SCAN+rVV10 single point of a slab in our DFT code, 3 runs (70 to 154 atoms): 43 to 418 s each on 16 vCPUs (AMD EPYC, Intel Xeon)."]}